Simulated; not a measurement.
{"series": "Diffusion of Pd in place of Cu, with one Cu vacancy, along grain boundaries of CuAl2 (θ phase)", "what_changes": "the boundary", "about": "These values are gathered from the members' own records, and the series may have further members that aren't given here. A pair of members is compared in the methods that have both. The methods disagree on it if two put it in opposite orders, each by more than any stated margin, and it's otherwise too close to tell if one is within that margin. Signs are counted likewise. A percentage is null where the mean size is within the margin. Agreement between methods doesn't show that they're right.", "quantities": [{"quantity": "migration barrier in the easiest direction, in eV", "methods_and_checks": ["r²SCAN forms and saddles in the DFT code, from a learned potential's search, with the other methods as single points on those structures, scaled to their own lattices. They're at 0 K, with one defect in a small periodic cell. Each migration barrier counts from the lowest state in its own cell, so a boundary that binds the mover can have a higher one than the crystal and still carry more. A migration barrier leaves out the cost of forming the defect. Antisites weren't sought beside a guest, while one of the host's own defects stands for any small group that was found with that atom less or more. Too few measurements could be compared to pass or fail our migration barriers in conducting compounds. The mean error of r²SCAN was 1.56 eV for 3 loosely measured activation energies of guests in films of TiN (205% of their size, with all of ours too high). Such measurements disagree widely, and a film may have open gaps between its grains."], "members": [{"member": "(112)[1-10] symmetric tilt boundary", "note": "For Pd in place of Cu, with one Cu vacancy, at the boundary: its route along [1-10] passes a form with an atom on another element's site, and such routes weren't sought systematically. At the boundary a lone Cu vacancy's lowest route passes through antisites in r²SCAN. Those weren't sought systematically beside the guest, so the guest's barrier may be too high, and its values don't compare with that vacancy's.", "r²SCAN": 2.4, "PBEsol": 2.52, "RPBE": 2.1}, {"member": "Σ5 (310)[001] symmetric tilt boundary", "note": "For Pd in place of Cu, with one Cu vacancy, at the boundary: its route along [001] passes a form with an atom on another element's site, and such routes weren't sought systematically. At the boundary a lone Cu vacancy's lowest route passes through antisites in r²SCAN. Those weren't sought systematically beside the guest, so the guest's barrier may be too high, and its values don't compare with that vacancy's.", "r²SCAN": 1.33, "PBEsol": 1.22, "RPBE": 1.05}, {"member": "(211) twin boundary", "note": "For Pd in place of Cu, with one Cu vacancy, at the boundary: its route along [01-1] passes a form with an atom on another element's site, and such routes weren't sought systematically. At the boundary a lone Cu vacancy's lowest route passes through antisites in r²SCAN. Those weren't sought systematically beside the guest, so the guest's barrier may be too high, and its values don't compare with that vacancy's.", "r²SCAN": 1.25, "PBEsol": 1.18, "RPBE": 1.02}], "agreement": {"margin": 0.05, "all methods": {"on_each_member's_sign": {"agree": 3, "disagree": 0}, "on_each_pair's_order": {"agree": 2, "disagree": 0, "too_close_to_tell": 1}}, "PBEsol against r²SCAN": {"on_each_member's_sign": {"agree": 3, "disagree": 0}, "on_each_pair's_order": {"agree": 2, "disagree": 0, "too_close_to_tell": 1}, "mean_difference": -0.02, "mean_absolute_difference_as_percent_of_the_mean_size": 6.0, "mean_absolute_difference_in_changes_between_members_as_percent_of_their_mean_size": 20.0}, "RPBE against r²SCAN": {"on_each_member's_sign": {"agree": 3, "disagree": 0}, "on_each_pair's_order": {"agree": 2, "disagree": 0, "too_close_to_tell": 1}, "mean_difference": -0.27, "mean_absolute_difference_as_percent_of_the_mean_size": 16.3, "mean_absolute_difference_in_changes_between_members_as_percent_of_their_mean_size": 6.1}}}, {"quantity": "segregation energy of the lowest state, in eV (negative where it's bound)", "methods_and_checks": ["r²SCAN forms and saddles in the DFT code, from a learned potential's search, with the other methods as single points on those structures, scaled to their own lattices. They're at 0 K, with one defect in a small periodic cell. Each migration barrier counts from the lowest state in its own cell, so a boundary that binds the mover can have a higher one than the crystal and still carry more. A migration barrier leaves out the cost of forming the defect. Antisites weren't sought beside a guest, while one of the host's own defects stands for any small group that was found with that atom less or more. Too few measurements could be compared to pass or fail our migration barriers in conducting compounds. The mean error of r²SCAN was 1.56 eV for 3 loosely measured activation energies of guests in films of TiN (205% of their size, with all of ours too high). Such measurements disagree widely, and a film may have open gaps between its grains. "], "members": [{"member": "(112)[1-10] symmetric tilt boundary", "note": "For Pd in place of Cu, with one Cu vacancy, at the boundary: its route along [1-10] passes a form with an atom on another element's site, and such routes weren't sought systematically. For Pd in place of Cu, with one Cu vacancy, in the perfect crystal: its route in any direction passes a form with an atom on another element's site, and such routes weren't sought systematically. At the boundary a lone Cu vacancy's lowest route passes through antisites in r²SCAN. Those weren't sought systematically beside the guest, so the guest's barrier may be too high, and its values don't compare with that vacancy's.", "r²SCAN": -1.12, "PBEsol": -1.16, "RPBE": -1.0}, {"member": "Σ5 (310)[001] symmetric tilt boundary", "note": "For Pd in place of Cu, with one Cu vacancy, at the boundary: its route along [001] passes a form with an atom on another element's site, and such routes weren't sought systematically. For Pd in place of Cu, with one Cu vacancy, in the perfect crystal: its route in any direction passes a form with an atom on another element's site, and such routes weren't sought systematically. At the boundary a lone Cu vacancy's lowest route passes through antisites in r²SCAN. Those weren't sought systematically beside the guest, so the guest's barrier may be too high, and its values don't compare with that vacancy's.", "r²SCAN": -0.33, "PBEsol": -0.33, "RPBE": -0.31}, {"member": "(211) twin boundary", "note": "For Pd in place of Cu, with one Cu vacancy, at the boundary: its route along [01-1] passes a form with an atom on another element's site, and such routes weren't sought systematically. For Pd in place of Cu, with one Cu vacancy, in the perfect crystal: its route in any direction passes a form with an atom on another element's site, and such routes weren't sought systematically. At the boundary a lone Cu vacancy's lowest route passes through antisites in r²SCAN. Those weren't sought systematically beside the guest, so the guest's barrier may be too high, and its values don't compare with that vacancy's.", "r²SCAN": -0.44, "PBEsol": -0.34, "RPBE": -0.37}], "agreement": {"margin": 0.05, "all methods": {"on_each_member's_sign": {"agree": 3, "disagree": 0}, "on_each_pair's_order": {"agree": 2, "disagree": 0, "too_close_to_tell": 1}}, "PBEsol against r²SCAN": {"on_each_member's_sign": {"agree": 3, "disagree": 0}, "on_each_pair's_order": {"agree": 2, "disagree": 0, "too_close_to_tell": 1}, "mean_difference": 0.02, "mean_absolute_difference_as_percent_of_the_mean_size": 7.4, "mean_absolute_difference_in_changes_between_members_as_percent_of_their_mean_size": 17.7}, "RPBE against r²SCAN": {"on_each_member's_sign": {"agree": 3, "disagree": 0}, "on_each_pair's_order": {"agree": 3, "disagree": 0}, "mean_difference": 0.07, "mean_absolute_difference_as_percent_of_the_mean_size": 11.1, "mean_absolute_difference_in_changes_between_members_as_percent_of_their_mean_size": 12.7}}}, {"quantity": "migration barrier in the easiest direction less the perfect crystal's, in eV", "methods_and_checks": ["r²SCAN forms and saddles in the DFT code, from a learned potential's search, with the other methods as single points on those structures, scaled to their own lattices. They're at 0 K, with one defect in a small periodic cell. Each migration barrier counts from the lowest state in its own cell, so a boundary that binds the mover can have a higher one than the crystal and still carry more. A migration barrier leaves out the cost of forming the defect. Antisites weren't sought beside a guest, while one of the host's own defects stands for any small group that was found with that atom less or more. Too few measurements could be compared to pass or fail our migration barriers in conducting compounds. The mean error of r²SCAN was 1.56 eV for 3 loosely measured activation energies of guests in films of TiN (205% of their size, with all of ours too high). Such measurements disagree widely, and a film may have open gaps between its grains."], "members": [{"member": "(112)[1-10] symmetric tilt boundary", "note": "For Pd in place of Cu, with one Cu vacancy, at the boundary: its route along [1-10] passes a form with an atom on another element's site, and such routes weren't sought systematically. For Pd in place of Cu, with one Cu vacancy, in the perfect crystal: its route in any direction passes a form with an atom on another element's site, and such routes weren't sought systematically. At the boundary a lone Cu vacancy's lowest route passes through antisites in r²SCAN. Those weren't sought systematically beside the guest, so the guest's barrier may be too high, and its values don't compare with that vacancy's.", "r²SCAN": 0.91, "PBEsol": 1.0, "RPBE": 0.83}, {"member": "Σ5 (310)[001] symmetric tilt boundary", "note": "For Pd in place of Cu, with one Cu vacancy, at the boundary: its route along [001] passes a form with an atom on another element's site, and such routes weren't sought systematically. For Pd in place of Cu, with one Cu vacancy, in the perfect crystal: its route in any direction passes a form with an atom on another element's site, and such routes weren't sought systematically. At the boundary a lone Cu vacancy's lowest route passes through antisites in r²SCAN. Those weren't sought systematically beside the guest, so the guest's barrier may be too high, and its values don't compare with that vacancy's.", "r²SCAN": -0.16, "PBEsol": -0.3, "RPBE": -0.22}, {"member": "(211) twin boundary", "note": "For Pd in place of Cu, with one Cu vacancy, at the boundary: its route along [01-1] passes a form with an atom on another element's site, and such routes weren't sought systematically. For Pd in place of Cu, with one Cu vacancy, in the perfect crystal: its route in any direction passes a form with an atom on another element's site, and such routes weren't sought systematically. At the boundary a lone Cu vacancy's lowest route passes through antisites in r²SCAN. Those weren't sought systematically beside the guest, so the guest's barrier may be too high, and its values don't compare with that vacancy's.", "r²SCAN": -0.24, "PBEsol": -0.34, "RPBE": -0.25}], "agreement": {"margin": 0.05, "all methods": {"on_each_member's_sign": {"agree": 3, "disagree": 0}, "on_each_pair's_order": {"agree": 2, "disagree": 0, "too_close_to_tell": 1}}, "PBEsol against r²SCAN": {"on_each_member's_sign": {"agree": 3, "disagree": 0}, "on_each_pair's_order": {"agree": 2, "disagree": 0, "too_close_to_tell": 1}, "mean_difference": -0.05, "mean_absolute_difference_as_percent_of_the_mean_size": 25.2, "mean_absolute_difference_in_changes_between_members_as_percent_of_their_mean_size": 20.0}, "RPBE against r²SCAN": {"on_each_member's_sign": {"agree": 3, "disagree": 0}, "on_each_pair's_order": {"agree": 2, "disagree": 0, "too_close_to_tell": 1}, "mean_difference": -0.05, "mean_absolute_difference_as_percent_of_the_mean_size": 11.5, "mean_absolute_difference_in_changes_between_members_as_percent_of_their_mean_size": 6.1}}}, {"quantity": "activation energy of that mover's dilute flux in the easiest direction less the perfect crystal's, in eV (with the segregation energy counted)", "methods_and_checks": ["r²SCAN forms and saddles in the DFT code, from a learned potential's search, with the other methods as single points on those structures, scaled to their own lattices. They're at 0 K, with one defect in a small periodic cell. Each migration barrier counts from the lowest state in its own cell, so a boundary that binds the mover can have a higher one than the crystal and still carry more. A migration barrier leaves out the cost of forming the defect. Antisites weren't sought beside a guest, while one of the host's own defects stands for any small group that was found with that atom less or more. Too few measurements could be compared to pass or fail our migration barriers in conducting compounds. The mean error of r²SCAN was 1.56 eV for 3 loosely measured activation energies of guests in films of TiN (205% of their size, with all of ours too high). Such measurements disagree widely, and a film may have open gaps between its grains. "], "members": [{"member": "(112)[1-10] symmetric tilt boundary", "note": "For Pd in place of Cu, with one Cu vacancy, at the boundary: its route along [1-10] passes a form with an atom on another element's site, and such routes weren't sought systematically. For Pd in place of Cu, with one Cu vacancy, in the perfect crystal: its route in any direction passes a form with an atom on another element's site, and such routes weren't sought systematically. At the boundary a lone Cu vacancy's lowest route passes through antisites in r²SCAN. Those weren't sought systematically beside the guest, so the guest's barrier may be too high, and its values don't compare with that vacancy's.", "r²SCAN": -0.21, "PBEsol": -0.16, "RPBE": -0.16}, {"member": "Σ5 (310)[001] symmetric tilt boundary", "note": "For Pd in place of Cu, with one Cu vacancy, at the boundary: its route along [001] passes a form with an atom on another element's site, and such routes weren't sought systematically. For Pd in place of Cu, with one Cu vacancy, in the perfect crystal: its route in any direction passes a form with an atom on another element's site, and such routes weren't sought systematically. At the boundary a lone Cu vacancy's lowest route passes through antisites in r²SCAN. Those weren't sought systematically beside the guest, so the guest's barrier may be too high, and its values don't compare with that vacancy's.", "r²SCAN": -0.49, "PBEsol": -0.62, "RPBE": -0.53}, {"member": "(211) twin boundary", "note": "For Pd in place of Cu, with one Cu vacancy, at the boundary: its route along [01-1] passes a form with an atom on another element's site, and such routes weren't sought systematically. For Pd in place of Cu, with one Cu vacancy, in the perfect crystal: its route in any direction passes a form with an atom on another element's site, and such routes weren't sought systematically. At the boundary a lone Cu vacancy's lowest route passes through antisites in r²SCAN. Those weren't sought systematically beside the guest, so the guest's barrier may be too high, and its values don't compare with that vacancy's.", "r²SCAN": -0.69, "PBEsol": -0.67, "RPBE": -0.62}], "agreement": {"margin": 0.05, "all methods": {"on_each_member's_sign": {"agree": 3, "disagree": 0}, "on_each_pair's_order": {"agree": 2, "disagree": 0, "too_close_to_tell": 1}}, "PBEsol against r²SCAN": {"on_each_member's_sign": {"agree": 3, "disagree": 0}, "on_each_pair's_order": {"agree": 2, "disagree": 0, "too_close_to_tell": 1}, "mean_difference": -0.02, "mean_absolute_difference_as_percent_of_the_mean_size": 14.4, "mean_absolute_difference_in_changes_between_members_as_percent_of_their_mean_size": 37.5}, "RPBE against r²SCAN": {"on_each_member's_sign": {"agree": 3, "disagree": 0}, "on_each_pair's_order": {"agree": 3, "disagree": 0}, "mean_difference": 0.0267, "mean_absolute_difference_as_percent_of_the_mean_size": 11.5, "mean_absolute_difference_in_changes_between_members_as_percent_of_their_mean_size": 22.9}}}]}